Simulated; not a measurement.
{"material": "I4/mmm Bi₂O₂Te(112) on P6₃/mmc InGaO₃(0001)", "family": "junctions of semiconductors and insulators", "design": {"substrate": "InGaO3", "film": "Bi2O2Te", "fit": 1}, "method": "One abrupt interface between two stoichiometric slabs in vacuum, at 0 K, with the film strained to the substrate. Indices are on the axes of each space group's standard setting. Each crystal was relaxed beforehand in r²SCAN+rVV10 in VASP. The learned potential PET-MAD ranked its faces and endings, and with D3 chose the arrangement, and but for magnetic metals and some other magnets set the film's thinning and inner displacements and each slab's far face, which DFT holds as they are. r²SCAN+rVV10 in our DFT code (PAW, 480 eV, dipole correction) relaxed up to 6 Å on each side of the interface, and the same atoms of each slab alone, for up to three pairs of endings. The values are those of the pair with the highest work of separation less the cost of its two cuts, which is the potential's less what the bare slabs gain in DFT. Band edges are those of the unstrained bulk crystals in HSE06, plus any spin–orbit shift, lined up by the atoms' potentials in each slab's middle, and followed to the interface along any field there. The spin–orbit shifts of Bi₂O₂Te are HSE06's own, on that build. They're how far the whole zone's edges move, against the mean potential, when the coupling is turned on. The spin–orbit shifts of InGaO₃ are from r²SCAN in VASP.", "check_against_measurements": {"summary": "The valence offsets were compared with published measurements on 103 pairs, whatever face was measured, and the conduction offsets on 40, many of them derived from measured gaps. They were 0.91 and 0.93 eV off (root mean square). Half of the valence offsets were within 0.38 eV, but 19 missed by over 1 eV, and the worst by 3.9 eV. Sorted afterwards, those with a face that is said to be made neutral by a partly filled plane, or with a warning of a field, did no better than predicting no change, and those with a gap of over 6 eV were about 1.2 eV off. The work and the dipole are unchecked. About a fifth of the library was added after this comparison: most of its magnets, ordered alloys and semimetals, every crystal of over 24 atoms, and those with Pr, Nd or a noble gas.", "properties": {"valence offset": {"bar": "missed, with a mean error in a change of 0.92 eV, against a bar of 0.35 and 1.76 for predicting no change", "least_change_taken_as_resolved": "0.95 eV"}, "conduction offset": {"bar": "missed, with a mean error in a change of 0.70 eV, against a bar of 0.35 and 1.42 for predicting no change", "least_change_taken_as_resolved": "0.95 eV"}}}, "known_limit": "Our DFT code often warns that a k-mesh, which is shifted off Γ, lacks the crystal's symmetry. For 107 bulk crystals with that warning, the HSE06 gaps were within 0.1 eV of VASP's. Its effect on the slabs is untested.", "warnings": ["Nothing tests how far the two crystals would react in time, or whether this interface could be grown. Other faces, endings or oxygen contents can give very different values."], "caution": "Some of these results are doubtful; see the notes after them.", "substrate": {"formula": "InGaO3", "space_group": "P6_3/mmc", "lattice_lengths_A": [3.322, 3.322, 12.027], "face": "(0001)", "cells_in_the_ending": 2, "outer_planes_before_relaxing": "GaO, O₂ at 2.0 Å", "on_the_relaxed_bare_face": "each element's outermost atom lies at a depth of 0.0 Å for O, 0.7 Å for Ga and 3.5 Å for In", "hse06_gap_eV": 3.29, "r2scan_rvv10_gap_without_spin_orbit_coupling_eV": 2.19, "spin_orbit_coupling_included": true, "bare_ionisation_energy_eV": 8.0, "bare_electron_affinity_eV": 4.71}, "film": {"formula": "Bi2O2Te", "space_group": "I4/mmm", "lattice_lengths_A": [3.98, 3.98, 12.696], "face": "(112)", "cells_in_the_ending": 1, "outer_planes_before_relaxing": "Bi, O₂Te at 0.8 Å, Bi at 1.6 Å, Bi at 2.6 Å", "on_the_relaxed_bare_face": "each element's outermost atom lies at a depth of 0.0 Å for Bi, 0.3 Å for Te and 0.4 Å for O", "note": "The lattice lengths are the unstrained crystal's, and the bare levels the strained film's.", "hse06_gap_eV": 0.1, "r2scan_rvv10_gap_without_spin_orbit_coupling_eV": 0.18, "spin_orbit_coupling_included": true, "bare_ionisation_energy_eV": 4.61, "bare_electron_affinity_eV": 4.51}, "fit": "1 cell of Bi₂O₂Te(112) on 4 of InGaO₃(0001), with [1-10] along [01-10], in 38.2 Å² and 105 atoms; the film is strained by +2.2% and −4.3% in the plane and +1.1% along its normal", "values": {"valence_offset_eV": 3.6, "conduction_offset_eV": 0.41, "work_of_separation_J_per_m2": 0.71, "shortest_distance_across_A": 2.23, "interface_dipole_eV": 0.21, "alignment": "a broken gap (type III), with the lower conduction edge in InGaO₃ and the higher valence edge in Bi₂O₂Te"}, "standard_errors": {"valence_offset_eV": 0.2, "conduction_offset_eV": 0.2, "interface_dipole_eV": 0.2}, "definitions": {"valence_offset_eV": "The film's valence edge less the substrate's.", "conduction_offset_eV": "The film's conduction edge less the substrate's.", "work_of_separation_J_per_m2": "The energy to part the interface into two relaxed slabs, with the film still strained.", "shortest_distance_across_A": "The shortest distance between an atom of the substrate and one of the film.", "interface_dipole_eV": "How far joining raises the film's levels against the substrate's, from where a common vacuum level puts them.", "standard_errors": "Rough allowances for tied endings, a field in a slab, charge in r²SCAN's bands or a semimetal's gap on the k-mesh. They aren't statistical, and leave out the method's own error."}, "search": ["the learned potential PET-MAD, with D3's dispersion, relaxed 32 placings, and has a work of separation of 0.83 J/m² for this one", "InGaO₃(0001) is made neutral by a partly filled outer plane, and ends, before relaxing and in 2 cells of its face, in GaO, O₂ at 2.0 Å", "Bi₂O₂Te ends, before relaxing and in one cell of its face, in Bi, O₂Te at 0.8 Å, Bi at 1.6 Å, Bi at 2.6 Å"], "other_endings": [], "bonding": "shortest distance across 2.23 Å (Bi–O, the film's atom first); contacts within 1.17 times their covalent radii and 0.7 Å of both atoms' shortest: Bi–O 2.6 per nm² at 2.23 Å, Te–Ga 2.6 per nm² at 2.61 Å", "structure": {"cell_A": [[-4.982, -2.877, 0.0], [3.322, -5.753, 0.0], [0.0, 0.0, 56.0]], "symbols": "Ga O O O In In O O Ga O Ga O O O In In O O Ga O Ga O O O In In O O O Ga Ga O O O In In O O Ga O Ga O O O In In O O Ga O Ga O O O In In O O O Ga Bi O O Te Bi Bi O O Te Bi Bi O O Te Bi Bi O O Te Bi Bi O O Te Bi Bi O O Te Bi Bi O O Te Bi Bi O O Te Bi Bi O O Te Bi", "substrate_atoms": 60, "positions_from_the_learned_potential_A": [[-1.29, -4.58, 7.58], [-2.06, -3.11, 6.87], [-0.04, -1.94, 9.44], [-1.62, -4.77, 9.36], [1.62, -2.9, 10.39], [-1.63, -2.86, 10.55], [1.65, -6.72, 11.56], [-3.31, -3.83, 11.48], [-1.66, -0.96, 13.48], [1.66, -2.88, 13.48], [-3.32, -3.84, 13.48], [-1.66, -2.88, 13.48], [-1.66, -0.96, 15.43], [-3.32, -3.84, 15.43], [1.66, -2.88, 16.48], [-1.66, -2.88, 16.48], [-0.0, -1.92, 17.53], [-1.66, -4.79, 17.53], [-0.0, -1.92, 19.49], [1.66, -2.88, 19.49], [-1.66, -4.79, 19.49], [-1.66, -2.88, 19.49], [-0.02, -1.93, 21.4], [-1.71, -4.82, 21.49], [1.61, -2.88, 22.44], [-1.64, -2.92, 22.58], [-1.29, -1.11, 23.72], [-3.48, -3.79, 23.58], [1.21, -2.66, 25.68], [0.21, -1.22, 24.94], [-2.95, -1.71, 7.58], [-0.4, -5.99, 6.87], [1.62, -4.82, 9.44], [0.04, -7.65, 9.36], [3.28, -5.78, 10.39], [0.03, -5.73, 10.55], [-0.01, -3.84, 11.56], [-1.65, -6.7, 11.48], [-0.0, -3.84, 13.48], [0.0, 0.0, 13.48], [-1.66, -6.71, 13.48], [-0.0, -5.75, 13.48], [-0.0, -3.84, 15.43], [-1.66, -6.71, 15.43], [0.0, 0.0, 16.48], [-0.0, -5.75, 16.48], [1.66, -4.79, 17.53], [-0.0, -7.67, 17.53], [1.66, -4.79, 19.49], [0.0, 0.0, 19.49], [-0.0, -7.67, 19.49], [-0.0, -5.75, 19.49], [1.66, -4.83, 21.45], [0.07, -7.6, 21.53], [-4.97, -2.87, 22.29], [0.0, -5.73, 22.58], [0.03, -3.87, 23.5], [-1.71, -6.68, 23.65], [2.92, -5.59, 26.04], [-2.14, -6.66, 25.44], [1.46, -3.85, 49.13], [1.13, -5.97, 48.71], [-1.53, -7.5, 48.71], [-1.83, -3.92, 48.9], [-0.23, -0.93, 47.95], [-0.48, -6.26, 47.22], [-4.2, -2.74, 46.21], [-1.64, -1.26, 46.2], [1.21, -3.42, 46.21], [-2.14, -3.38, 45.43], [2.62, -5.84, 44.47], [-1.15, -2.24, 43.63], [-3.62, -3.67, 43.63], [-0.72, -5.83, 43.63], [0.92, -2.95, 42.79], [-2.65, -2.47, 41.86], [-3.1, -4.62, 41.03], [-0.58, -3.17, 41.03], [2.31, -5.34, 41.03], [-1.03, -5.33, 40.19], [0.39, -1.97, 39.26], [-0.06, -4.13, 38.42], [-2.53, -5.56, 38.42], [-2.96, -1.97, 38.43], [2.01, -4.84, 37.59], [-1.56, -4.36, 36.66], [-2.01, -6.51, 35.82], [0.51, -5.06, 35.82], [0.08, -1.47, 35.83], [0.06, -7.22, 34.98], [1.48, -3.86, 34.06], [1.03, -6.02, 33.22], [-1.44, -7.44, 33.22], [-1.86, -3.86, 33.22], [-0.22, -0.95, 32.23], [-0.45, -6.26, 31.5], [-4.2, -2.62, 30.56], [-1.76, -1.19, 30.57], [1.23, -3.46, 30.82], [-2.18, -3.27, 29.76], [2.72, -5.83, 28.45], [-1.08, -2.18, 28.05], [-3.65, -3.79, 28.16], [-0.75, -5.84, 27.51], [0.89, -3.03, 27.82]], "relaxed_positions_A": [[-1.29, -4.58, 7.58], [-2.06, -3.11, 6.87], [-0.04, -1.94, 9.44], [-1.62, -4.77, 9.36], [1.62, -2.9, 10.39], [-1.63, -2.86, 10.55], [1.65, -6.72, 11.56], [-3.31, -3.83, 11.48], [-1.66, -0.96, 13.48], [1.66, -2.88, 13.48], [-3.32, -3.84, 13.48], [-1.66, -2.88, 13.48], [-1.66, -0.96, 15.43], [-3.32, -3.84, 15.43], [1.66, -2.88, 16.48], [-1.66, -2.88, 16.48], [0.0, -1.92, 17.53], [-1.66, -4.79, 17.53], [0.0, -1.92, 19.49], [1.66, -2.88, 19.49], [-1.66, -4.79, 19.49], [-1.66, -2.88, 19.49], [-0.02, -1.93, 21.39], [-1.7, -4.82, 21.47], [1.61, -2.87, 22.47], [-1.64, -2.92, 22.58], [-1.32, -1.09, 23.68], [-3.48, -3.77, 23.55], [1.21, -2.64, 25.64], [0.22, -1.19, 24.95], [-2.95, -1.71, 7.58], [-0.4, -5.99, 6.87], [1.62, -4.82, 9.44], [0.04, -7.65, 9.36], [3.28, -5.78, 10.39], [0.03, -5.73, 10.55], [-0.01, -3.84, 11.56], [-1.65, -6.7, 11.48], [0.0, -3.84, 13.48], [0.0, 0.0, 13.48], [-1.66, -6.71, 13.48], [0.0, -5.75, 13.48], [0.0, -3.84, 15.43], [-1.66, -6.71, 15.43], [0.0, 0.0, 16.48], [0.0, -5.75, 16.48], [1.66, -4.79, 17.53], [0.0, -7.67, 17.53], [1.66, -4.79, 19.49], [0.0, 0.0, 19.49], [0.0, -7.67, 19.49], [0.0, -5.75, 19.49], [1.65, -4.82, 21.43], [0.06, -7.6, 21.5], [-4.98, -2.86, 22.29], [0.02, -5.74, 22.61], [0.02, -3.87, 23.49], [-1.71, -6.67, 23.63], [2.92, -5.57, 26.0], [-2.13, -6.65, 25.45], [1.46, -3.87, 49.14], [1.12, -5.99, 48.73], [-1.53, -7.52, 48.73], [-1.83, -3.95, 48.91], [-0.23, -0.95, 47.96], [-0.48, -6.28, 47.24], [-4.21, -2.76, 46.22], [-1.64, -1.29, 46.22], [1.21, -3.45, 46.23], [-2.14, -3.4, 45.44], [2.62, -5.86, 44.48], [-1.15, -2.26, 43.64], [-3.62, -3.69, 43.64], [-0.73, -5.85, 43.64], [0.92, -2.97, 42.8], [-2.65, -2.49, 41.88], [-3.1, -4.65, 41.04], [-0.58, -3.2, 41.04], [2.31, -5.36, 41.04], [-1.03, -5.36, 40.2], [0.39, -2.0, 39.28], [-0.06, -4.15, 38.44], [-2.53, -5.58, 38.44], [-2.96, -1.99, 38.44], [2.01, -4.86, 37.6], [-1.56, -4.38, 36.68], [-2.01, -6.54, 35.84], [0.51, -5.09, 35.84], [0.08, -1.5, 35.84], [0.06, -7.25, 35.0], [1.48, -3.89, 34.07], [1.03, -6.04, 33.24], [-1.44, -7.47, 33.24], [-1.87, -3.88, 33.24], [-0.22, -0.97, 32.27], [-0.47, -6.26, 31.54], [-4.21, -2.65, 30.56], [-1.75, -1.21, 30.57], [1.22, -3.47, 30.83], [-2.17, -3.29, 29.76], [2.71, -5.86, 28.6], [-1.07, -2.2, 28.08], [-3.66, -3.8, 28.17], [-0.74, -5.85, 27.52], [0.9, -3.05, 27.81]], "largest_force_eV_per_A": 0.015}, "notes_on_the_results": {"warnings": ["The slab of InGaO₃ carries a field, by which its levels are put 0.18 eV lower at the interface than in its middle. The values are less sure for that.", "InGaO₃'s bare levels, and so the dipole, are those of its partly filled plane, and may be far from a real surface's. So may the line-up, where the crystals hardly bond.", "Spin–orbit coupling may close or invert Bi₂O₂Te's gap, so its edges may be out by a few tenths of an eV.", "In r²SCAN's narrower gaps the two crystals' bands overlap, so charge that passes between them may make the offsets too small.", "The joined cell has rearranged, moving an atom of Ga in InGaO₃ by 1.6 Å, and another search could end elsewhere.", "The comparison with measurements had no search of the whole zone, and took every spin–orbit shift from r²SCAN, so it doesn't test how the edges of Bi₂O₂Te are found here."]}, "run_times": ["structure search with the learned potential PET-MAD and D3 (105 atoms): 237 s on 16 vCPUs (AMD EPYC).", "r²SCAN+rVV10 potentials and edges of a bulk crystal in our DFT code, 2 runs (5 to 10 atoms): 5 to 6 s each on 16 vCPUs (AMD EPYC, Intel Xeon).", "HSE06 band edges of a bulk crystal in our DFT code, 2 runs (5 to 10 atoms): 6 to 8 s each on 16 vCPUs (AMD EPYC).", "r²SCAN+rVV10 relaxation of a slab in our DFT code, 3 runs (45 to 105 atoms): 76 to 715 s each on 16 vCPUs (Intel Xeon).", "r²SCAN+rVV10 single point of a slab in our DFT code, 3 runs (45 to 105 atoms): 45 to 109 s each on 16 vCPUs (Intel Xeon).", "HSE06 band edges of InGaO₃, at listed points and over the zone, in our DFT code (10 atoms): 13 s on 16 vCPUs (AMD EPYC).", "HSE06 band edges of Bi₂O₂Te, at listed points and over the zone, in our DFT code (5 atoms): 12 s on 16 vCPUs (AMD EPYC).", "HSE06 band edges of Bi₂O₂Te over the zone, without and with spin–orbit coupling, each started from r²SCAN, in our DFT code (5 atoms): 234 s on 16 vCPUs (Intel Xeon)."]}